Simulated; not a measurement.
{"material": "P4₂/mnm MgF₂(101) on P6₃/mmc MoSe₂(0001)", "family": "junctions of semiconductors and insulators", "design": {"substrate": "MoSe2", "film": "MgF2", "fit": 1}, "method": "One abrupt interface between two stoichiometric slabs in vacuum, at 0 K, with the film strained to the substrate. Indices are on the axes of each space group's standard setting. Each crystal was relaxed beforehand in r²SCAN+rVV10 in VASP. The learned potential PET-MAD ranked its faces and endings, and with D3 chose the arrangement, and but for magnetic metals and some other magnets set the film's thinning and inner displacements and each slab's far face, which DFT holds as they are. r²SCAN+rVV10 in our DFT code (PAW, 480 eV, dipole correction) relaxed up to 6 Å on each side of the interface, and the same atoms of each slab alone, for up to three pairs of endings. The values are those of the pair with the highest work of separation less the cost of its two cuts, which is the potential's less what the bare slabs gain in DFT. Band edges are those of the unstrained bulk crystals in HSE06, plus any spin–orbit shift from r²SCAN in VASP, lined up by the atoms' potentials in each slab's middle, and followed to the interface along any field there.", "check_against_measurements": {"summary": "The valence offsets were compared with published measurements on 103 pairs, whatever face was measured, and the conduction offsets on 40, many of them derived from measured gaps. They were 0.91 and 0.93 eV off (root mean square). Half of the valence offsets were within 0.38 eV, but 19 missed by over 1 eV, and the worst by 3.9 eV. Sorted afterwards, those with a face that is said to be made neutral by a partly filled plane, or with a warning of a field, did no better than predicting no change, and those with a gap of over 6 eV were about 1.2 eV off. The work and the dipole are unchecked. About a fifth of the library was added after this comparison: most of its magnets, ordered alloys and semimetals, every crystal of over 24 atoms, and those with Pr, Nd or a noble gas.", "properties": {"valence offset": {"bar": "missed, with a mean error in a change of 0.92 eV, against a bar of 0.35 and 1.76 for predicting no change", "least_change_taken_as_resolved": "0.95 eV"}, "conduction offset": {"bar": "missed, with a mean error in a change of 0.70 eV, against a bar of 0.35 and 1.42 for predicting no change", "least_change_taken_as_resolved": "0.95 eV"}}}, "warnings": ["Nothing tests how far the two crystals would react in time, or whether this interface could be grown. Other faces, endings or oxygen contents can give very different values."], "substrate": {"formula": "MoSe2", "space_group": "P6_3/mmc", "lattice_lengths_A": [3.31, 3.31, 13.126], "face": "(0001)", "cells_in_the_ending": 1, "outer_planes_before_relaxing": "Se, Mo at 1.7 Å", "on_the_relaxed_bare_face": "each element's outermost atom lies at a depth of 0.0 Å for Se and 1.7 Å for Mo", "hse06_gap_eV": 1.4, "r2scan_rvv10_gap_without_spin_orbit_coupling_eV": 1.0, "spin_orbit_coupling_included": true, "bare_ionisation_energy_eV": 5.4, "bare_electron_affinity_eV": 4.0}, "film": {"formula": "MgF2", "space_group": "P4_2/mnm", "lattice_lengths_A": [4.586, 4.586, 3.027], "face": "(101)", "cells_in_the_ending": 1, "outer_planes_before_relaxing": "F₂, Mg₂ at 0.8 Å, F₂ at 1.5 Å, F₂ at 2.5 Å", "on_the_relaxed_bare_face": "each element's outermost atom lies at a depth of 0.0 Å for F and 0.8 Å for Mg", "note": "The lattice lengths are the unstrained crystal's, and the bare levels the strained film's.", "hse06_gap_eV": 9.63, "r2scan_rvv10_gap_without_spin_orbit_coupling_eV": 8.14, "spin_orbit_coupling_included": false, "bare_ionisation_energy_eV": 10.66, "bare_electron_affinity_eV": 1.02}, "fit": "3 cells of MgF₂(101) on 8 of MoSe₂(0001), with [10-1] along [1-100], in 75.9 Å² and 240 atoms; the film is strained by +4.3% and −3.8% in the plane and +0.1% along its normal", "values": {"valence_offset_eV": -5.22, "conduction_offset_eV": 3.01, "work_of_separation_J_per_m2": 0.28, "shortest_distance_across_A": 3.08, "interface_dipole_eV": 0.04, "alignment": "straddling (type I), with the lower conduction edge in MoSe₂ and the higher valence edge in MoSe₂"}, "standard_errors": {}, "definitions": {"valence_offset_eV": "The film's valence edge less the substrate's.", "conduction_offset_eV": "The film's conduction edge less the substrate's.", "work_of_separation_J_per_m2": "The energy to part the interface into two relaxed slabs, with the film still strained.", "shortest_distance_across_A": "The shortest distance between an atom of the substrate and one of the film.", "interface_dipole_eV": "How far joining raises the film's levels against the substrate's, from where a common vacuum level puts them."}, "search": ["the learned potential PET-MAD, with D3's dispersion, relaxed 32 placings, and has a work of separation of 0.36 J/m² for this one", "MoSe₂ ends, before relaxing and in one cell of its face, in Se, Mo at 1.7 Å", "MgF₂ ends, before relaxing and in one cell of its face, in F₂, Mg₂ at 0.8 Å, F₂ at 1.5 Å, F₂ at 2.5 Å"], "other_endings": [], "bonding": "shortest distance across 3.08 Å (F–Se, the film's atom first); contacts within 1.17 times their covalent radii and 0.7 Å of both atoms' shortest: none", "structure": {"cell_A": [[0.0, 5.733, 0.0], [-13.24, 0.0, 0.0], [0.0, 0.0, 60.48]], "symbols": "Se Mo Se Se Mo Se Se Mo Se Se Mo Se Se Mo Se Se Mo Se Se Mo Se Se Mo Se Se Mo Se Se Mo Se Se Mo Se Se Mo Se Se Mo Se Se Mo Se Se Mo Se Se Mo Se Se Mo Se Se Mo Se Se Mo Se Se Mo Se Se Mo Se Se Mo Se Se Mo Se Se Mo Se Se Mo Se Se Mo Se Se Mo Se Se Mo Se Se Mo Se Se Mo Se Se Mo Se Se Mo Se F F Mg Mg F F F F Mg Mg F F F F Mg Mg F F F F Mg Mg F F F F Mg Mg F F F F Mg Mg F F F F Mg Mg F F F F Mg Mg F F F F Mg Mg F F F F Mg Mg F F F F Mg Mg F F F F Mg Mg F F F F Mg Mg F F F F Mg Mg F F F F Mg Mg F F F F Mg Mg F F F F Mg Mg F F F F Mg Mg F F F F Mg Mg F F F F Mg Mg F F F F Mg Mg F F F F Mg Mg F F F F Mg Mg F F F F Mg Mg F F", "substrate_atoms": 96, "positions_from_the_learned_potential_A": [[-8.27, 0.96, 7.73], [-9.93, 1.91, 9.38], [-8.27, 0.95, 11.03], [-9.93, 1.91, 14.31], [-8.27, 0.96, 15.97], [-9.93, 1.91, 17.63], [-8.27, 0.96, 20.88], [-9.93, 1.91, 22.54], [-8.27, 0.96, 24.2], [-9.91, 1.91, 27.43], [-8.26, 0.95, 29.09], [-9.93, 1.91, 30.72], [-9.93, 3.82, 7.73], [-11.58, 4.78, 9.38], [-9.93, 3.82, 11.03], [-11.58, 4.78, 14.31], [-9.93, 3.82, 15.97], [-11.58, 4.78, 17.63], [-9.93, 3.82, 20.88], [-11.58, 4.78, 22.54], [-9.93, 3.82, 24.2], [-11.56, 4.77, 27.42], [-9.91, 3.82, 29.09], [-11.58, 4.78, 30.74], [-4.96, 0.96, 7.73], [-6.62, 1.91, 9.38], [-4.96, 0.95, 11.03], [-6.62, 1.91, 14.31], [-4.96, 0.96, 15.97], [-6.62, 1.91, 17.63], [-4.96, 0.96, 20.88], [-6.62, 1.91, 22.54], [-4.96, 0.96, 24.2], [-6.61, 1.91, 27.43], [-4.95, 0.96, 29.08], [-6.6, 1.91, 30.74], [-6.62, 3.82, 7.73], [-8.27, 4.78, 9.38], [-6.62, 3.82, 11.03], [-8.27, 4.78, 14.31], [-6.62, 3.82, 15.97], [-8.27, 4.78, 17.63], [-6.62, 3.82, 20.88], [-8.27, 4.78, 22.54], [-6.62, 3.82, 24.2], [-8.26, 4.78, 27.43], [-6.6, 3.82, 29.08], [-8.25, 4.77, 30.73], [-1.65, 0.96, 7.73], [-3.31, 1.91, 9.38], [-1.65, 0.95, 11.03], [-3.31, 1.91, 14.31], [-1.66, 0.96, 15.97], [-3.31, 1.91, 17.63], [-1.66, 0.96, 20.88], [-3.31, 1.91, 22.54], [-1.66, 0.96, 24.2], [-3.3, 1.91, 27.41], [-1.64, 0.96, 29.06], [-3.29, 1.92, 30.73], [-3.31, 3.82, 7.73], [-4.96, 4.78, 9.38], [-3.31, 3.82, 11.03], [-4.96, 4.78, 14.31], [-3.31, 3.82, 15.97], [-4.96, 4.78, 17.63], [-3.31, 3.82, 20.88], [-4.96, 4.78, 22.54], [-3.31, 3.82, 24.2], [-4.96, 4.78, 27.42], [-3.29, 3.82, 29.06], [-4.94, 4.78, 30.71], [-11.58, 0.96, 7.73], [-13.24, 1.91, 9.38], [-11.58, 0.95, 11.03], [0.0, 1.91, 14.31], [-11.58, 0.96, 15.97], [0.0, 1.91, 17.63], [-11.58, 0.96, 20.88], [0.0, 1.91, 22.54], [-11.58, 0.96, 24.2], [-13.22, 1.92, 27.42], [-11.57, 0.95, 29.07], [-13.22, 1.92, 30.71], [-13.24, 3.82, 7.73], [-1.65, 4.78, 9.38], [-13.24, 3.82, 11.03], [-1.66, 4.78, 14.31], [0.0, 3.82, 15.97], [-1.66, 4.78, 17.63], [0.0, 3.82, 20.88], [-1.66, 4.78, 22.54], [0.0, 3.82, 24.2], [-1.64, 4.78, 27.41], [-13.23, 3.83, 29.07], [-1.64, 4.79, 30.72], [-7.22, 2.51, 52.75], [-6.87, 5.38, 52.75], [-6.08, 1.19, 51.95], [-8.01, 4.06, 51.95], [-9.06, 5.7, 51.24], [-9.44, 2.84, 51.25], [-7.22, 4.2, 50.17], [-6.86, 1.34, 50.17], [-5.92, 2.93, 49.43], [-8.17, 0.06, 49.43], [-9.06, 1.66, 48.65], [-9.44, 4.53, 48.65], [-7.23, 0.14, 47.67], [-6.85, 3.01, 47.67], [-5.94, 4.62, 46.89], [-8.15, 1.75, 46.89], [-9.06, 3.37, 46.11], [-9.44, 0.5, 46.11], [-7.23, 1.88, 45.14], [-6.85, 4.75, 45.14], [-5.94, 0.63, 44.37], [-8.15, 3.49, 44.36], [-9.06, 5.11, 43.58], [-9.44, 2.24, 43.59], [-7.23, 3.62, 42.61], [-6.85, 0.75, 42.62], [-5.94, 2.37, 41.84], [-8.15, 5.23, 41.83], [-9.06, 1.11, 41.06], [-9.44, 3.98, 41.06], [-7.23, 5.36, 40.09], [-6.85, 2.49, 40.09], [-5.94, 4.11, 39.31], [-8.15, 1.24, 39.31], [-9.06, 2.84, 38.51], [-9.44, 5.7, 38.51], [-7.23, 1.32, 37.54], [-6.85, 4.19, 37.54], [-5.96, 0.05, 36.77], [-8.12, 2.92, 36.76], [-9.07, 4.52, 36.02], [-9.43, 1.65, 36.02], [-7.25, 3.01, 34.94], [-6.85, 0.14, 34.94], [-5.82, 1.79, 34.25], [-8.28, 4.66, 34.25], [-9.07, 0.48, 33.46], [-9.44, 3.36, 33.46], [-11.64, 2.51, 52.75], [-11.28, 5.38, 52.75], [-10.49, 1.19, 51.95], [-12.42, 4.06, 51.95], [-0.23, 5.7, 51.24], [-0.62, 2.84, 51.25], [-11.64, 4.2, 50.17], [-11.28, 1.34, 50.17], [-10.33, 2.93, 49.43], [-12.58, 0.06, 49.43], [-0.23, 1.66, 48.65], [-0.62, 4.53, 48.65], [-11.65, 0.14, 47.67], [-11.27, 3.01, 47.67], [-10.35, 4.62, 46.89], [-12.56, 1.75, 46.89], [-0.23, 3.37, 46.11], [-0.61, 0.5, 46.11], [-11.65, 1.88, 45.14], [-11.27, 4.75, 45.14], [-10.35, 0.63, 44.37], [-12.56, 3.49, 44.36], [-0.23, 5.11, 43.58], [-0.61, 2.24, 43.59], [-11.65, 3.62, 42.61], [-11.27, 0.75, 42.62], [-10.35, 2.37, 41.84], [-12.56, 5.23, 41.83], [-0.23, 1.11, 41.06], [-0.61, 3.98, 41.06], [-11.65, 5.36, 40.09], [-11.27, 2.49, 40.09], [-10.35, 4.11, 39.31], [-12.56, 1.24, 39.31], [-0.23, 2.84, 38.51], [-0.61, 5.7, 38.51], [-11.65, 1.32, 37.54], [-11.27, 4.18, 37.54], [-10.38, 0.05, 36.76], [-12.54, 2.92, 36.76], [-0.24, 4.51, 36.01], [-0.6, 1.64, 36.02], [-11.66, 3.01, 34.94], [-11.26, 0.15, 34.94], [-10.22, 1.8, 34.25], [-12.68, 4.65, 34.24], [-0.27, 0.45, 33.45], [-0.6, 3.33, 33.45], [-2.81, 2.51, 52.75], [-2.45, 5.38, 52.75], [-1.67, 1.19, 51.95], [-3.59, 4.06, 51.95], [-4.64, 5.7, 51.24], [-5.03, 2.84, 51.25], [-2.81, 4.2, 50.17], [-2.45, 1.34, 50.17], [-1.5, 2.93, 49.43], [-3.76, 0.06, 49.43], [-4.65, 1.66, 48.65], [-5.03, 4.53, 48.65], [-2.82, 0.14, 47.67], [-2.44, 3.01, 47.67], [-1.53, 4.62, 46.89], [-3.73, 1.75, 46.89], [-4.65, 3.37, 46.11], [-5.03, 0.5, 46.11], [-2.82, 1.88, 45.14], [-2.44, 4.75, 45.14], [-1.53, 0.63, 44.37], [-3.73, 3.49, 44.36], [-4.65, 5.11, 43.58], [-5.03, 2.24, 43.59], [-2.82, 3.62, 42.61], [-2.44, 0.75, 42.62], [-1.53, 2.37, 41.84], [-3.73, 5.23, 41.83], [-4.65, 1.11, 41.06], [-5.03, 3.98, 41.06], [-2.82, 5.36, 40.09], [-2.44, 2.49, 40.09], [-1.53, 4.11, 39.31], [-3.73, 1.24, 39.31], [-4.65, 2.83, 38.51], [-5.03, 5.7, 38.52], [-2.82, 1.32, 37.54], [-2.44, 4.18, 37.54], [-1.55, 0.05, 36.77], [-3.71, 2.92, 36.77], [-4.66, 4.51, 36.02], [-5.02, 1.65, 36.02], [-2.83, 3.01, 34.95], [-2.44, 0.14, 34.95], [-1.41, 1.78, 34.25], [-3.86, 4.65, 34.26], [-4.65, 0.47, 33.46], [-5.0, 3.32, 33.46]], "relaxed_positions_A": [[-8.27, 0.96, 7.73], [-9.93, 1.91, 9.38], [-8.27, 0.95, 11.03], [-9.93, 1.91, 14.31], [-8.27, 0.96, 15.97], [-9.93, 1.91, 17.63], [-8.27, 0.96, 20.88], [-9.93, 1.91, 22.54], [-8.27, 0.96, 24.2], [-9.91, 1.9, 27.45], [-8.26, 0.94, 29.11], [-9.94, 1.9, 30.75], [-9.93, 3.82, 7.73], [-11.58, 4.78, 9.38], [-9.93, 3.82, 11.03], [-11.58, 4.78, 14.31], [-9.93, 3.82, 15.97], [-11.58, 4.78, 17.63], [-9.93, 3.82, 20.88], [-11.58, 4.78, 22.54], [-9.93, 3.82, 24.2], [-11.57, 4.77, 27.44], [-9.92, 3.81, 29.11], [-11.58, 4.77, 30.76], [-4.96, 0.96, 7.73], [-6.62, 1.91, 9.38], [-4.96, 0.95, 11.03], [-6.62, 1.91, 14.31], [-4.96, 0.96, 15.97], [-6.62, 1.91, 17.63], [-4.96, 0.96, 20.88], [-6.62, 1.91, 22.54], [-4.96, 0.96, 24.2], [-6.61, 1.9, 27.45], [-4.95, 0.95, 29.09], [-6.6, 1.9, 30.76], [-6.62, 3.82, 7.73], [-8.27, 4.78, 9.38], [-6.62, 3.82, 11.03], [-8.27, 4.78, 14.31], [-6.62, 3.82, 15.97], [-8.27, 4.78, 17.63], [-6.62, 3.82, 20.88], [-8.27, 4.78, 22.54], [-6.62, 3.82, 24.2], [-8.27, 4.77, 27.45], [-6.6, 3.81, 29.1], [-8.25, 4.76, 30.76], [-1.65, 0.96, 7.73], [-3.31, 1.91, 9.38], [-1.65, 0.95, 11.03], [-3.31, 1.91, 14.31], [-1.66, 0.96, 15.97], [-3.31, 1.91, 17.63], [-1.66, 0.96, 20.88], [-3.31, 1.91, 22.54], [-1.66, 0.96, 24.2], [-3.3, 1.9, 27.43], [-1.64, 0.95, 29.08], [-3.29, 1.91, 30.74], [-3.31, 3.82, 7.73], [-4.96, 4.78, 9.38], [-3.31, 3.82, 11.03], [-4.96, 4.78, 14.31], [-3.31, 3.82, 15.97], [-4.96, 4.78, 17.63], [-3.31, 3.82, 20.88], [-4.96, 4.78, 22.54], [-3.31, 3.82, 24.2], [-4.96, 4.77, 27.43], [-3.3, 3.82, 29.08], [-4.94, 4.77, 30.73], [-11.58, 0.96, 7.73], [-13.24, 1.91, 9.38], [-11.58, 0.95, 11.03], [0.0, 1.91, 14.31], [-11.58, 0.96, 15.97], [0.0, 1.91, 17.63], [-11.58, 0.96, 20.88], [0.0, 1.91, 22.54], [-11.58, 0.96, 24.2], [-13.22, 1.91, 27.43], [-11.58, 0.94, 29.09], [-13.23, 1.91, 30.73], [-13.24, 3.82, 7.73], [-1.65, 4.78, 9.38], [-13.24, 3.82, 11.03], [-1.66, 4.78, 14.31], [0.0, 3.82, 15.97], [-1.66, 4.78, 17.63], [0.0, 3.82, 20.88], [-1.66, 4.78, 22.54], [0.0, 3.82, 24.2], [-1.64, 4.77, 27.42], [-13.23, 3.82, 29.09], [-1.65, 4.78, 30.74], [-7.22, 2.52, 52.75], [-6.87, 5.39, 52.75], [-6.08, 1.2, 51.94], [-8.01, 4.06, 51.94], [-9.06, 5.71, 51.24], [-9.45, 2.84, 51.24], [-7.23, 4.21, 50.16], [-6.87, 1.34, 50.16], [-5.92, 2.93, 49.43], [-8.17, 0.07, 49.43], [-9.06, 1.66, 48.64], [-9.44, 4.53, 48.64], [-7.24, 0.14, 47.66], [-6.86, 3.01, 47.66], [-5.94, 4.62, 46.89], [-8.15, 1.76, 46.88], [-9.06, 3.37, 46.11], [-9.44, 0.5, 46.11], [-7.24, 1.88, 45.13], [-6.86, 4.75, 45.14], [-5.94, 0.63, 44.36], [-8.15, 3.5, 44.36], [-9.06, 5.11, 43.58], [-9.44, 2.24, 43.58], [-7.24, 3.62, 42.61], [-6.86, 0.75, 42.61], [-5.94, 2.37, 41.83], [-8.15, 5.24, 41.83], [-9.06, 1.12, 41.05], [-9.44, 3.98, 41.05], [-7.24, 5.36, 40.08], [-6.86, 2.49, 40.08], [-5.94, 4.11, 39.3], [-8.15, 1.24, 39.3], [-9.05, 2.84, 38.51], [-9.45, 5.71, 38.51], [-7.24, 1.32, 37.53], [-6.85, 4.19, 37.53], [-5.96, 0.05, 36.75], [-8.13, 2.92, 36.75], [-9.06, 4.53, 36.01], [-9.45, 1.66, 36.02], [-7.25, 3.01, 34.92], [-6.83, 0.13, 34.93], [-5.82, 1.79, 34.22], [-8.27, 4.67, 34.23], [-9.05, 0.51, 33.46], [-9.46, 3.38, 33.47], [-11.64, 2.52, 52.75], [-11.28, 5.39, 52.75], [-10.5, 1.2, 51.94], [-12.42, 4.06, 51.94], [-0.23, 5.71, 51.24], [-0.62, 2.84, 51.24], [-11.64, 4.21, 50.16], [-11.28, 1.34, 50.16], [-10.33, 2.93, 49.43], [-12.59, 0.07, 49.43], [-0.24, 1.66, 48.64], [-0.62, 4.53, 48.64], [-11.65, 0.14, 47.66], [-11.27, 3.01, 47.66], [-10.36, 4.62, 46.89], [-12.56, 1.76, 46.88], [-0.24, 3.37, 46.11], [-0.62, 0.5, 46.11], [-11.65, 1.88, 45.13], [-11.27, 4.75, 45.14], [-10.36, 0.63, 44.36], [-12.56, 3.5, 44.36], [-0.24, 5.11, 43.58], [-0.62, 2.24, 43.58], [-11.65, 3.62, 42.61], [-11.27, 0.75, 42.61], [-10.36, 2.37, 41.83], [-12.56, 5.24, 41.83], [-0.24, 1.12, 41.05], [-0.62, 3.98, 41.05], [-11.65, 5.36, 40.08], [-11.27, 2.49, 40.08], [-10.36, 4.11, 39.3], [-12.56, 1.24, 39.3], [-0.23, 2.84, 38.51], [-0.62, 5.71, 38.51], [-11.65, 1.32, 37.53], [-11.27, 4.18, 37.53], [-10.38, 0.05, 36.75], [-12.54, 2.92, 36.75], [-0.23, 4.52, 36.01], [-0.62, 1.65, 36.01], [-11.67, 3.0, 34.93], [-11.26, 0.14, 34.93], [-10.23, 1.8, 34.24], [-12.68, 4.65, 34.22], [-0.26, 0.47, 33.45], [-0.62, 3.34, 33.45], [-2.81, 2.52, 52.75], [-2.46, 5.39, 52.75], [-1.67, 1.2, 51.94], [-3.6, 4.06, 51.94], [-4.65, 5.71, 51.24], [-5.03, 2.84, 51.24], [-2.81, 4.21, 50.16], [-2.45, 1.34, 50.16], [-1.51, 2.93, 49.43], [-3.76, 0.07, 49.43], [-4.65, 1.66, 48.64], [-5.03, 4.53, 48.64], [-2.82, 0.14, 47.66], [-2.44, 3.01, 47.66], [-1.53, 4.62, 46.89], [-3.74, 1.76, 46.88], [-4.65, 3.37, 46.11], [-5.03, 0.5, 46.11], [-2.82, 1.88, 45.13], [-2.44, 4.75, 45.14], [-1.53, 0.63, 44.36], [-3.74, 3.5, 44.36], [-4.65, 5.11, 43.58], [-5.03, 2.24, 43.58], [-2.82, 3.62, 42.61], [-2.44, 0.75, 42.61], [-1.53, 2.37, 41.83], [-3.74, 5.24, 41.83], [-4.65, 1.12, 41.05], [-5.03, 3.98, 41.05], [-2.82, 5.36, 40.08], [-2.44, 2.49, 40.08], [-1.53, 4.11, 39.3], [-3.74, 1.24, 39.3], [-4.64, 2.84, 38.51], [-5.04, 5.71, 38.51], [-2.83, 1.31, 37.53], [-2.44, 4.18, 37.54], [-1.55, 0.05, 36.75], [-3.72, 2.92, 36.75], [-4.65, 4.52, 36.02], [-5.03, 1.66, 36.01], [-2.83, 3.01, 34.94], [-2.43, 0.14, 34.94], [-1.41, 1.79, 34.24], [-3.86, 4.66, 34.24], [-4.64, 0.49, 33.46], [-5.01, 3.34, 33.45]], "largest_force_eV_per_A": 0.056}, "run_times": ["structure search with the learned potential PET-MAD and D3 (240 atoms): 525 s on 16 vCPUs (AMD EPYC).", "r²SCAN+rVV10 potentials and edges of a bulk crystal in our DFT code, 2 runs (6 atoms): 3 to 5 s each on 16 vCPUs (AMD EPYC).", "HSE06 band edges of a bulk crystal in our DFT code, 2 runs (6 atoms): 5 to 9 s each on 16 vCPUs (AMD EPYC, Intel Xeon).", "r²SCAN+rVV10 relaxation of a slab in our DFT code, 3 runs (96 to 240 atoms): 82 to 1,060 s each on 16 vCPUs (AMD EPYC).", "r²SCAN+rVV10 single point of a slab in our DFT code, 3 runs (96 to 240 atoms): 46 to 346 s each on 16 vCPUs (AMD EPYC)."]}